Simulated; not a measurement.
{"material": "Pnma ZrPtGe(100) on I4/mmm Sr₃Ti₂O₇(001)", "family": "metals on semiconductors and insulators", "design": {"substrate": "Sr3Ti2O7", "film": "ZrPtGe", "fit": 1}, "method": "One abrupt interface between two stoichiometric slabs in vacuum, at 0 K, with the film strained to the substrate. Indices are on the axes of each space group's standard setting. Each crystal was relaxed beforehand in r²SCAN+rVV10 in VASP. The learned potential PET-MAD ranked its faces and endings, and with D3 chose the arrangement, and but for magnetic metals and some other magnets set the film's thinning and inner displacements and each slab's far face, which DFT holds as they are. r²SCAN+rVV10 in our DFT code (PAW, 480 eV, dipole correction) relaxed up to 6 Å on each side of the interface, and the same atoms of each slab alone, for up to three pairs of endings. The values are those of the pair with the highest work of separation less the cost of its two cuts, which is the potential's less what the bare slabs gain in DFT. Band edges are those of the unstrained bulk crystals in HSE06, plus any spin–orbit shift from r²SCAN in VASP, lined up by the atoms' potentials in each slab's middle, and followed to the interface along any field there.", "check_against_measurements": {"summary": "The barriers were compared with published measurements on 249 pairs, whatever face was measured and with a pair's two barriers related by its measured gap, and were 0.45 eV off for electrons and 0.53 for holes (root mean square), with the largest misses on wide gaps. Their differences between two substrates under one metal beat predicting none, though for electrons only narrowly without the gaps of over 5 eV, but those between two metals on one substrate didn't: they were 0.44 eV off against 0.38, though 70% of those measured at 0.2 eV or more had the right sign. The works were compared with those of 62 pairs, mostly from liquid drops on ceramics or glass and then raised by 28% (the median by which the solid metals' calculated surface energies exceed their liquids' measured surface tensions), and were 0.76 J/m² too high on average, most of all on nitrides, SiC and diamond, and their differences were worse than predicting none (1.04 against 0.54 J/m²). The dipole is unchecked. Where two metals' barriers were calculated to differ by 0.65 eV or more, the measured difference was typically a third of that, so a ranking of metals is the calculation's, and may not hold in real contacts. The 25 electron barriers that were calculated at 0.6 eV or less, with 1.5 eV or more for holes, were 0.5 eV too low on average. About a fifth of the library was added after this comparison: most of its magnets, ordered alloys and semimetals, every crystal of over 24 atoms, and those with Pr, Nd or a noble gas. Eleven electron barriers with those metals, seven of them Cr's, were then 0.77 eV off, or 0.43 without Cr on BN, which was 2.2 eV too low. Three more were stopped unfinished.", "properties": {"electron barrier": {"bar": "missed, with an error in a change of substrate of 0.63 eV, against a bar of 0.40 and 1.31 for predicting no change", "least_change_taken_as_resolved": "0.65 eV"}, "hole barrier": {"bar": "missed, with an error in a change of substrate of 0.80 eV, against a bar of 0.40 and 1.71 for predicting no change", "least_change_taken_as_resolved": "0.8 eV"}}, "failed": {"a barrier's change between two metals on one substrate": "an error of 0.44 eV, against a bar of 0.40 and 0.38 for predicting no change", "work of separation": "an error in a change of 1.04 J/m², against a bar of 0.45 and 0.54 for predicting no change"}}, "known_limit": "Against measurements of liquid metals on crystals with a gap, this method's works of separation did worse than predicting no change. They are those of ideal, clean faces, and can be many times the measured ones, above all on diamond, SiC and nitrides. Our DFT code often warns that a k-mesh, which is shifted off Γ, lacks the crystal's symmetry. For 107 bulk crystals with that warning, the HSE06 gaps were within 0.1 eV of VASP's. Its effect on the slabs is untested.", "warnings": ["Nothing tests how far the two crystals would react in time, or whether this interface could be grown. Other faces, endings or oxygen contents can give very different values."], "caution": "Some of these results are doubtful; see the notes after them.", "substrate": {"formula": "Sr3Ti2O7", "space_group": "I4/mmm", "lattice_lengths_A": [3.896, 3.896, 20.329], "face": "(001)", "cells_in_the_ending": 1, "outer_planes_before_relaxing": "SrO, TiO₂ at 2.0 Å", "on_the_relaxed_bare_face": "each element's outermost atom lies at a depth of 0.0 Å for O, 0.2 Å for Sr and 1.9 Å for Ti", "hse06_gap_eV": 3.45, "r2scan_rvv10_gap_without_spin_orbit_coupling_eV": 2.35, "spin_orbit_coupling_included": true, "bare_ionisation_energy_eV": 4.76, "bare_electron_affinity_eV": 1.31}, "film": {"formula": "ZrPtGe", "space_group": "Pnma", "lattice_lengths_A": [6.677, 3.977, 7.685], "face": "(100)", "cells_in_the_ending": 1, "outer_planes_before_relaxing": "Zr, Zr at 0.4 Å, Pt at 1.1 Å, Ge₂ at 1.9 Å", "on_the_relaxed_bare_face": "each element's outermost atom lies at a depth of 0.0 Å for Zr, 1.0 Å for Pt and 1.4 Å for Ge", "note": "The lattice lengths are the unstrained crystal's, and the bare levels the strained film's.", "bare_work_function_eV": 3.67}, "fit": "1 cell of ZrPtGe(100) on 2 of Sr₃Ti₂O₇(001), with [010] along [010], in 30.4 Å² and 72 atoms; the film is strained by +1.4% and −2.1% in the plane and +0.5% along its normal", "values": {"electron_barrier_eV": -0.0, "hole_barrier_eV": 3.45, "work_of_separation_J_per_m2": 2.13, "shortest_distance_across_A": 2.02, "interface_dipole_eV": 2.36}, "standard_errors": {"electron_barrier_eV": 0.2, "hole_barrier_eV": 0.2, "interface_dipole_eV": 0.2}, "definitions": {"electron_barrier_eV": "The substrate's conduction edge less the Fermi level.", "hole_barrier_eV": "The Fermi level less the substrate's valence edge.", "work_of_separation_J_per_m2": "The energy to part the interface into two relaxed slabs, with the film still strained.", "shortest_distance_across_A": "The shortest distance between an atom of the substrate and one of the film.", "interface_dipole_eV": "How far joining raises the film's levels against the substrate's, from where a common vacuum level puts them.", "standard_errors": "Rough allowances for tied endings, a field in a slab, charge in r²SCAN's bands or a semimetal's gap on the k-mesh. They aren't statistical, and leave out the method's own error."}, "search": ["the learned potential PET-MAD, with D3's dispersion, relaxed 30 placings of 3 pairs of endings, and has a work of separation of 2.29 J/m² for this one", "Sr₃Ti₂O₇ ends, before relaxing and in one cell of its face, in SrO, TiO₂ at 2.0 Å", "ZrPtGe ends, before relaxing and in one cell of its face, in Zr, Zr at 0.4 Å, Pt at 1.1 Å, Ge₂ at 1.9 Å"], "other_endings": ["in the same DFT with ZrPtGe ending in Zr, Pt at 0.8 Å, Ge₂ at 1.5 Å, Pt at 2.2 Å, which ranks 0.16 J/m² behind: electron barrier 0.21 eV, hole barrier 3.24 eV, dipole +1.53 eV and work of separation 2.06 J/m², with a bare work function of 3.05 eV for ZrPtGe and Zr–O nearest across (its joined cell's furthest atom, of Pt, moved 0.36 Å; less sure, for charge in r²SCAN's own bands)", "in the same DFT with ZrPtGe ending in Pt, Ge₂ at 0.7 Å, Pt at 1.4 Å, Zr at 2.2 Å, which ranks 0.95 J/m² behind: electron barrier 0.40 eV, hole barrier 3.05 eV, dipole +3.28 eV and work of separation 1.14 J/m², with a bare work function of 5.00 eV for ZrPtGe and Ge–O nearest across (its joined cell's furthest atom, of Ge, moved 0.57 Å; less sure, for charge in r²SCAN's own bands)"], "bonding": "shortest distance across 2.02 Å (Zr–O, the film's atom first); contacts within 1.17 times their covalent radii and 0.7 Å of both atoms' shortest: Zr–O 6.6 per nm² at 2.02–2.03 Å, Pt–Sr 3.3 per nm² at 3.47 Å", "structure": {"cell_A": [[3.896, 0.0, 0.0], [0.0, 7.792, 0.0], [0.0, 0.0, 46.08]], "symbols": "O Sr Ti O O Sr O O O Ti Sr O O Sr Ti O O Sr O O O Ti Sr O O Sr Ti O O Sr O O O Ti Sr O O Sr Ti O O Sr O O O Ti Sr O Pt Ge Ge Pt Zr Zr Pt Ge Ge Pt Zr Zr Pt Ge Ge Pt Zr Zr Pt Ge Ge Pt Zr Zr", "substrate_atoms": 48, "positions_from_the_learned_potential_A": [[3.89, 3.89, 6.9], [1.96, 1.95, 7.1], [0.01, 0.0, 8.81], [3.89, 1.95, 8.85], [1.95, 3.89, 8.85], [1.95, 1.95, 10.84], [3.89, 7.79, 10.82], [0.0, 1.95, 12.76], [1.95, 0.0, 12.76], [0.0, 0.0, 12.79], [1.95, 1.95, 14.56], [0.0, 0.0, 14.75], [1.95, 1.95, 17.03], [0.0, 0.0, 17.22], [1.95, 1.95, 18.99], [1.95, 3.9, 19.02], [3.9, 1.95, 19.02], [3.89, 7.77, 20.92], [1.98, 1.99, 21.01], [1.96, 0.01, 22.92], [0.06, 1.99, 22.99], [2.0, 1.98, 22.88], [0.01, 0.01, 24.51], [2.33, 1.87, 25.24], [3.89, 7.79, 6.9], [1.96, 5.85, 7.1], [0.01, 3.9, 8.81], [3.89, 5.84, 8.85], [1.95, 7.79, 8.85], [1.95, 5.85, 10.84], [3.89, 3.89, 10.82], [0.0, 5.84, 12.76], [1.95, 3.9, 12.76], [0.0, 3.9, 12.79], [1.95, 5.84, 14.56], [0.0, 3.9, 14.75], [1.95, 5.84, 17.03], [0.0, 3.9, 17.22], [1.95, 5.84, 18.99], [1.95, 7.79, 19.02], [3.9, 5.84, 19.02], [0.0, 3.91, 20.94], [1.92, 5.81, 21.0], [1.95, 3.89, 23.08], [3.85, 5.81, 22.95], [1.91, 5.82, 22.91], [3.86, 3.9, 24.81], [1.69, 5.9, 25.04], [1.12, 3.53, 39.05], [3.07, 5.12, 39.18], [1.12, 0.9, 38.88], [3.07, 7.36, 37.96], [3.07, 2.47, 37.39], [1.12, 5.44, 37.03], [1.12, 0.61, 36.15], [3.07, 6.92, 35.48], [1.12, 3.05, 35.41], [3.07, 4.5, 34.77], [3.07, 1.49, 33.99], [1.12, 6.44, 33.6], [1.12, 3.45, 32.83], [3.07, 4.9, 32.18], [1.12, 1.03, 32.06], [3.07, 7.34, 31.46], [3.05, 2.58, 30.61], [1.13, 5.36, 30.3], [1.1, 0.62, 29.46], [3.1, 6.96, 28.9], [1.06, 3.04, 28.57], [3.07, 4.52, 28.09], [2.75, 1.52, 27.18], [1.32, 6.18, 27.01]], "relaxed_positions_A": [[3.89, 3.89, 6.9], [1.96, 1.95, 7.1], [0.01, 0.0, 8.81], [3.89, 1.95, 8.85], [1.95, 3.89, 8.85], [1.95, 1.95, 10.84], [3.89, 7.79, 10.82], [0.0, 1.95, 12.76], [1.95, 0.0, 12.76], [0.0, 0.0, 12.79], [1.95, 1.95, 14.56], [0.0, 0.0, 14.75], [1.95, 1.95, 17.03], [0.0, 0.0, 17.22], [1.95, 1.95, 18.99], [1.95, 3.9, 19.02], [3.9, 1.95, 19.02], [3.9, 7.77, 20.92], [1.98, 1.99, 21.02], [1.94, 0.01, 22.93], [0.05, 1.97, 22.99], [1.98, 1.96, 22.87], [-0.01, 0.0, 24.54], [2.31, 1.85, 25.27], [3.89, 7.79, 6.9], [1.96, 5.85, 7.1], [0.01, 3.9, 8.81], [3.89, 5.84, 8.85], [1.95, 7.79, 8.85], [1.95, 5.85, 10.84], [3.89, 3.89, 10.82], [0.0, 5.84, 12.76], [1.95, 3.9, 12.76], [0.0, 3.9, 12.79], [1.95, 5.84, 14.56], [0.0, 3.9, 14.75], [1.95, 5.84, 17.03], [0.0, 3.9, 17.22], [1.95, 5.84, 18.99], [1.95, 7.79, 19.02], [3.9, 5.84, 19.02], [0.0, 3.91, 20.94], [1.91, 5.81, 21.01], [1.95, 3.88, 23.11], [3.85, 5.81, 22.96], [1.91, 5.82, 22.91], [3.88, 3.88, 24.78], [1.71, 5.95, 25.05], [1.13, 3.53, 39.11], [3.08, 5.12, 39.24], [1.13, 0.91, 38.94], [3.08, 7.36, 38.02], [3.08, 2.47, 37.45], [1.13, 5.45, 37.09], [1.13, 0.61, 36.21], [3.08, 6.92, 35.54], [1.13, 3.05, 35.48], [3.08, 4.51, 34.83], [3.08, 1.49, 34.06], [1.13, 6.44, 33.66], [1.13, 3.45, 32.89], [3.08, 4.92, 32.23], [1.13, 1.02, 32.16], [3.09, 7.36, 31.47], [3.06, 2.56, 30.72], [1.15, 5.4, 30.34], [1.14, 0.58, 29.58], [3.13, 7.01, 28.82], [1.07, 3.02, 28.73], [3.08, 4.47, 28.11], [2.76, 1.62, 27.22], [1.33, 6.1, 27.04]], "largest_force_eV_per_A": 0.027}, "notes_on_the_results": {"warnings": ["The Fermi level has reached r²SCAN's own conduction band, whose carriers hold it back, so the barriers are less sure. The edges are read just behind the relaxed atoms.", "A negative barrier's size isn't reliable, since the edges were corrected after the charge had settled, and the k-mesh misses the band's extremum. It means that there is little or no barrier, and that the other is about the gap."]}, "run_times": ["structure search with the learned potential PET-MAD and D3 (72 atoms): 217 s on 16 vCPUs (AMD EPYC).", "r²SCAN+rVV10 potentials and edges of a bulk crystal in our DFT code (12 atoms): 9 s on 16 vCPUs (AMD EPYC).", "HSE06 band edges of a bulk crystal in our DFT code (12 atoms): 14 s on 16 vCPUs (AMD EPYC).", "r²SCAN+rVV10 relaxation of a slab in our DFT code, 6 runs (24 to 72 atoms): 34 to 256 s each on 16 vCPUs (AMD EPYC, Intel Xeon).", "r²SCAN+rVV10 single point of a slab in our DFT code, 7 runs (24 to 72 atoms): 24 to 242 s each on 16 vCPUs (AMD EPYC, Intel Xeon).", "r²SCAN+rVV10 relaxation of a slab in our DFT code (24 atoms): 61 s on 16 vCPUs (Intel Xeon)."]}